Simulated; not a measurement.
{"formula": "RhGeS", "space_group": "P2_1", "property": "effective masses", "method": {"name": "r²SCAN without spin–orbit coupling or phonons, as the bare bands' conductivity masses, averaged over each edge's carriers at 300 K", "program": "The DFT code and BoltzTraP2 26.3.1", "known_error": "We have no test on the edges of a gap that may lie between d levels, whose masses depend strongly on the functional."}, "notes": ["A carrier's mass is the harmonic mean over directions.", "The distance to the next band is the least at one k-point, among the states within 0.1 eV of the edge.", "Coordinates of k are in the reciprocal axes of the conventional cell."], "caution": "The crystal's structure or ground state is in some doubt; see the notes after the results.", "structure": {"cell": {"a": 5.976, "b": 5.961, "c": 6.061, "beta": 113.91}, "sites": [["Ge", "2a", 0.1545, 0, 0.1185], ["Ge", "2a", 0.3396, 0.4964, 0.4335], ["Rh", "2a", 0.2621, 0.1305, 0.5487], ["Rh", "2a", 0.2852, 0.6296, 0.0349], ["S", "2a", 0.1532, 0.7449, 0.6224], ["S", "2a", 0.3355, 0.2502, 0.9365]], "relaxed_in": "r²SCAN", "starting_structure": "a guess, made by putting other elements into a known structure and scaling its cell"}, "values": {"electron_mass_mₑ": 1.7, "electron_masses_by_direction_mₑ": {"at 14° from c": 0.84, "at 14° from the normal to the bc plane": 3.0, "along b": 4.3}, "electron_density_of_states_mass_mₑ": 2.5, "effective_density_of_conduction_states_at_300_K_per_cm3": 9.9e+19, "conduction_bottom_at": "zone-boundary point k = (0, 0, 0.5)", "distance_to_the_next_conduction_band_eV": 0.26, "hole_mass_mₑ": 0.59, "hole_masses_by_direction_mₑ": {"at 10° from the normal to the bc plane": 0.34, "along b": 0.78, "at 10° from c": 1.1}, "hole_density_of_states_mass_mₑ": 1.3, "effective_density_of_valence_states_at_300_K_per_cm3": 3.6e+19, "valence_top_at": "near k = (0.5, 0.36, 0)", "distance_to_the_next_valence_band_eV": 0.13}, "ground_state": {"method": "r²SCAN", "program": "dft", "energy_above_hull_meV_per_atom": 16, "magnetic_order": "none"}, "notes_on_the_results": {"notes": ["The remaining notes are on the crystal's structure and ground state.", "The crystal lies 16 meV per atom above another structure of this formula, one built by analogy in space group Pbca.", "At its size, the gap in r²SCAN is typically 20 to 40% too narrow, by our tests, and can be under half the real one."]}, "run_times": {"this_property": ["r²SCAN single point with band energies, 5 runs (12 atoms, 120 k-points): from 14 s (bands at 86 k-points) to 33 s (bands at 320 k-points) on 16 vCPUs (AMD EPYC), summing to 2.2 min.", "r²SCAN single point with band energies (12 atoms, 120 k-points, bands at 1 k-point): 25 s on 4 vCPUs (AMD EPYC).", "BoltzTraP2, band interpolation and Boltzmann transport (12 atoms, 4 bands, 597 irreducible k-points): 6 s on 4 vCPUs (Intel Xeon).", "Together these used 37 vCPU-minutes."]}}